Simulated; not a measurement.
{"formula": "Cu(AsF6)2", "space_group": "P-1", "property": "refractive index and optical absorption", "method": {"name": "r²SCAN+rVV10 by independent particles, moved to HSE06's gap, without excitons, local fields, phonons or spin–orbit coupling", "program": "dft", "known_error": "We have no test on magnets, and in our tests on 54 other crystals with direct gaps over 1.2 eV, it missed the refractive index measured below the gap by 3% on average."}, "notes": ["The onsets share the error of HSE06's gap. In our tests on 44 magnetic insulators of 3d metals, HSE06 missed the measured gap, mostly an edge of absorption, by 0.7 eV on average, and was usually too wide.", "The remaining notes are on the crystal's structure and ground state.", "Without a U, the gap in r²SCAN+rVV10 of a compound with moments on an open d shell can be several times too narrow.", "r²SCAN+rVV10 can choose the wrong magnetic order, or give one to a crystal that really has none."], "caution": "Some of these results are doubtful; see the notes after them.", "structure": {"cell": {"a": 4.837, "b": 5.073, "c": 8.265, "alpha": 75.58, "beta": 88.39, "gamma": 64.06}, "sites": [["Cu", "1a", 0, 0, 0], ["As", "2i", 0.2326, 0.5075, 0.7368], ["F", "2i", 0.1552, 0.2781, 0.2749], ["F", "2i", 0.1993, 0.2597, 0.936], ["F", "2i", 0.2078, 0.2653, 0.6361], ["F", "2i", 0.2708, 0.7271, 0.8732], ["F", "2i", 0.2893, 0.7388, 0.5685], ["F", "2i", 0.3711, 0.7151, 0.2111]], "relaxed_in": "r²SCAN+rVV10", "starting_structure": "a guess, made by putting other elements into another crystal's structure, and relaxing or resizing it with learned potentials"}, "values": {"refractive_index_at_long_wavelengths": 1.46, "electronic_permittivity": 2.12, "refractive_index_at_589_nm": 1.46, "refractive_index_at_589_nm_by_polarisation": {"at 34° from c": 1.45, "at 23° from a": 1.47, "at 31° from b": 1.47}, "birefringence_at_long_wavelengths": 0.026, "birefringence_at_589_nm": 0.028, "abbe_number": 92, "onset_of_direct_absorption_at_1_per_μm_eV": 4.87, "onset_above_band_gap_eV": 0.01, "onset_of_direct_absorption_at_10_per_μm_eV": 7.6, "direct_absorption_at_589_nm_per_μm": 0, "efficiency_of_an_ideal_solar_cell_0.5_μm_thick_by_direct_absorption_percent": 0.0}, "ground_state": {"method": "r²SCAN+rVV10", "program": "dft", "energy_above_hull_meV_per_atom": 0, "magnetic_order": "antiferromagnetic"}, "notes_on_the_results": {"notes": ["Every transition is moved up by 3.50 eV, which makes the least direct gap 4.87 eV, as in HSE06. That is also its band gap, to within 0.02 eV.", "The transition across r²SCAN+rVV10's least direct gap is forbidden or nearly so: its Kane energy 2|p|²/m is under 0.01 eV. No transition at that point up to 3.0 eV higher has a mean Kane energy of 1 eV.", "Some polarisation reaches 1 per μm at 4.87 eV, but from 4.99 to 5.76 eV none does, and only at 7.26 eV do they all. The first polarisation lies at 56° from a and the last at 54° from c, 39° apart. In between, the strongest absorption falls back to 0.00 per μm, at 5.12 eV.", "Up to 12 eV, the mean ε₂, smoothed, has 5 peaks, of which the lowest in energy and the most prominent are 0.21 at 6.7 eV, 0.49 at 7.8 eV, 0.96 at 10.6 eV and 1.3 at 11.4 eV.", "The shift exceeds the gap that it corrects, so the strength of the absorption near the edge is uncertain. Where that absorption is strong, the index is uncertain too, even at long wavelengths. In a magnet one shift for all transitions is crude, and those within an ion's own shell, which colour many such crystals, are missing. Local fields would lower the index and the absorption most for light polarised perpendicular to its layers. In our tests on four layered semiconductors, that index less the one within the layers was 0.2 to 0.6 too high, so a large birefringence may be half the real one, and a small one many times too small or of the wrong sign.", "A weaker band lies below the main absorption, and the onset at 1 per μm may be either's."]}, "run_times": {"this_property": ["HSE06 single point with band energies (30 atoms, 24 k-points, bands at 4 k-points, spin-polarised): 91 s on 16 vCPUs (AMD EPYC).", "r²SCAN+rVV10 single point with independent-particle optics, 2 runs (30 atoms, 112 k-points, spin-polarised): 1.8 min (1 k-point for the optics, 38 empty bands) and 27 min (81 empty bands) on 16 vCPUs (AMD EPYC).", "Together these used 8.2 vCPU-hours."]}}